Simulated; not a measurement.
{"formula": "LaPt2In2", "space_group": "P2_1/m", "property": "plasma frequency and Fermi velocity", "method": {"name": "r²SCAN", "program": "The DFT code and BoltzTraP2 26.3.1", "known_error": "In our tests on 28 metals, its plasma frequencies missed the measured ones by 13% in the median and were mostly too high, most of all in the magnets Fe and FeSn, at 1.7 and 2.6 times the measured."}, "notes": ["BoltzTraP2 interpolated the bands from 980 irreducible k-points. The sums over the Fermi surface are at 300 K, without spin–orbit coupling. The plasma frequency is Drude's, unscreened. All electrons are taken to have one mean free path λ, which isn't calculated. Correlations that make electrons heavier are left out."], "values": {"plasma_frequency_eV": 3.15, "rms_fermi_velocity_1e5_m_per_s": 4.72, "resistivity_times_mean_free_path_1e-16_ohm_m2": 25.2, "lowest_plasma_frequency_eV": 1.58, "highest_plasma_frequency_eV": 4.71, "resistivity_times_mean_free_path_along_best_axis_1e-16_ohm_m2": 11.9, "resistivity_times_mean_free_path_along_worst_axis_1e-16_ohm_m2": 80.0}, "structure": {"cell": {"a": 10.369, "b": 4.521, "c": 10.361, "beta": 117.34}, "sites": [["La", "2e", 0.045, 0.25, 0.2912], ["La", "2e", 0.4029, 0.25, 0.209], ["Pt", "2e", 0.0749, 0.25, 0.6], ["Pt", "2e", 0.158, 0.25, 0.9233], ["Pt", "2e", 0.3744, 0.25, 0.7976], ["Pt", "2e", 0.7022, 0.25, 0.6294], ["In", "2e", 0.4044, 0.25, 0.5401], ["In", "2e", 0.6464, 0.25, 0.0557], ["In", "2e", 0.774, 0.25, 0.4005], ["In", "2e", 0.8809, 0.25, 0.923]], "relaxed_in": "r²SCAN", "starting_structure": "a guess, made by putting other elements into another crystal's structure, and relaxing or resizing it with learned potentials"}, "ground_state": {"method": "r²SCAN", "program": "dft", "energy_above_hull_meV_per_atom": 0, "magnetic_order": "none"}, "notes_on_the_results": {"notes": ["The plasma frequency is 4.71 eV along b, 2.23 at 4° from the normal to the bc plane and 1.58 at 4° from c, with a root mean square of 3.15. On their own k-mesh, these sums have 0.37 states per eV and atom at the Fermi level.", "The resistivity times λ is 11.9 × 10⁻¹⁶ Ω m² along b, 43.7 at 4° from the normal to the bc plane and 80.0 at 4° from c, with a harmonic mean of 25.2."]}, "run_times": {"this_property": ["r²SCAN single point with band energies, 8 runs (20 atoms, 120 k-points): from 15 s (bands at 52 k-points) to 3.3 min (bands at 320 k-points) on 16 vCPUs, summing to 14 min.", "BoltzTraP2, band interpolation and Boltzmann transport, 4 runs (20 atoms, 10 bands): from 2 s (143 irreducible k-points) to 7 s (980 irreducible k-points) on 4 vCPUs (AMD EPYC), summing to 15 s.", "Together these used 3.8 vCPU-hours."]}}